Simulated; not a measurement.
{"formula": "Ag11In9", "space_group": "P2/m", "property": "plasma frequency and Fermi velocity", "method": {"name": "r²SCAN", "program": "The DFT code and BoltzTraP2 26.3.1", "known_error": "In our tests on 28 metals, its plasma frequencies missed the measured ones by 13% in the median and were mostly too high, most of all in the magnets Fe and FeSn, at 1.7 and 2.6 times the measured."}, "notes": ["BoltzTraP2 interpolated the bands from 7720 irreducible k-points. The sums over the Fermi surface are at 300 K, without spin–orbit coupling. The plasma frequency is Drude's, unscreened. All electrons are taken to have one mean free path λ, which isn't calculated. Correlations that make electrons heavier are left out."], "structure": {"cell": {"a": 7.906, "b": 4.654, "c": 11.268, "beta": 90.71}, "sites": [["Ag", "1a", 0, 0, 0], ["Ag", "1c", 0, 0, 0.5], ["Ag", "1e", 0.5, 0.5, 0], ["Ag", "2m", 0.0256, 0, 0.7561], ["Ag", "2m", 0.337, 0, 0.6093], ["Ag", "2n", 0.16, 0.5, 0.89], ["Ag", "2n", 0.4796, 0.5, 0.7466], ["In", "1h", 0.5, 0.5, 0.5], ["In", "2m", 0.3051, 0, 0.3366], ["In", "2m", 0.3661, 0, 0.8852], ["In", "2n", 0.1199, 0.5, 0.6194], ["In", "2n", 0.1908, 0.5, 0.1501]], "relaxed_in": "r²SCAN", "starting_structure": "a guess, made by putting other elements into another crystal's structure, and relaxing or resizing it with learned potentials"}, "values": {"plasma_frequency_eV": 5.54, "rms_fermi_velocity_1e5_m_per_s": 9.45, "resistivity_times_mean_free_path_1e-16_ohm_m2": 16.1, "lowest_plasma_frequency_eV": 4.72, "highest_plasma_frequency_eV": 6.41, "resistivity_times_mean_free_path_along_best_axis_1e-16_ohm_m2": 12.7, "resistivity_times_mean_free_path_along_worst_axis_1e-16_ohm_m2": 21.1}, "ground_state": {"method": "r²SCAN", "program": "dft", "energy_above_hull_meV_per_atom": 8, "magnetic_order": "none"}, "notes_on_the_results": {"notes": ["The plasma frequency is 6.41 eV along b, 5.35 at 9° from the normal to the bc plane and 4.72 at 9° from c, with a root mean square of 5.54. On their own k-mesh, these sums have 0.27 states per eV and atom at the Fermi level.", "The resistivity times λ is 12.7 × 10⁻¹⁶ Ω m² along b, 16.6 at 14° from the normal to the bc plane and 21.1 at 14° from c, with a harmonic mean of 16.1."]}, "run_times": {"this_property": ["r²SCAN single point with band energies, 28 runs (20 atoms, 120 k-points): from 33 s (bands at 52 k-points) to 2.4 min (bands at 594 k-points) on 16 vCPUs, summing to 46 min.", "BoltzTraP2, band interpolation and Boltzmann transport, 5 runs (20 atoms): from 9 s (9 bands, 52 irreducible k-points) to 70 s (12 bands, 2,710 irreducible k-points) on 4 vCPUs (AMD EPYC), summing to 2.1 min.", "BoltzTraP2, band interpolation and Boltzmann transport (20 atoms, 12 bands, 7,720 irreducible k-points): 3.2 min on 32 vCPUs (Intel Xeon).", "Together these used 14 vCPU-hours."]}}